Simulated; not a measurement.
{"film": "amorphous In₂O₃", "defect": "an oxygen vacancy", "series": "Oxygen vacancies in amorphous In₂O₃, from site to site", "method": "Plane-wave PAW DFT in our DFT code, at the one k-point (¼, ¼, ¼) and at the film's own fixed lattice. r²SCAN found the structures, with the middle of a smooth cutoff at 330 eV in the searches and then at 540 eV. HSE06, DD-PBE0 and HISS are single points at those structures, at 510 eV. DD-PBE0 has 1/ε∞ = 0.243 of exact exchange, by the film's calculated ε∞, and HISS is a double range-separated hybrid. An even number of electrons was relaxed without spin, and then tested for a lower magnetic state in r²SCAN, but in the hybrids only at saddles with a narrow gap. \"HSE06, relaxed\" is no single point, but has each structure converged again in HSE06. At each charge DFT relaxed starting structures about the site, and for a full shell that stayed there a learned potential proposed more. The lowest form at the site was taken, which needn't be the lowest in the cell. Where hops were searched, it then settled, step by step, into any lower minimum that it reaches with its electrons kept, either over less than 0.2 eV or, if that minimum is no hop away, by a way no higher than its lowest hop. Values are for the settled form unless they say otherwise. A vacancy lies at that O site of the perfect film which is left over when all O are matched to those by the least movement, so it can move while trapped electrons stay on some of the same metals. An ionised one often settles at another site, and its main level then includes that move. Annealing, which wasn't done, would let an ionised one find lower sites and the glass close up further about it, and so raise its levels. A hop moves an O or H by over 1.5 Å to another site, or changes what an H is bonded to. It keeps any trapped electrons at every minimum and saddle on its way, and in r²SCAN has a barrier back of at least 0.15 eV. Its barrier is r²SCAN's highest saddle over the start, with no zero-point energy or correction for images. Where it has several, those within 0.1 eV of that one were tested too, and some lower ones, as where its prefactor is large. Its rate adds the waiting time over any of them that lengthens the wait by a quarter or more in some method. An untested one may still be the slowest. A rate is along that one way, and counts no time in any minimum but the start. A hop's end may fall further. A single hop may be undone, so these aren't the activation energies of diffusion. Climbing-image nudged elastic bands (NEBs) ran towards the likeliest neighbouring minima. A saddle was sought at each hump, and any that converged was relaxed down both sides, until saddles, or NEBs with no hump, joined the two ends, or a few rounds had run. The lowest hops found are given, with each sort of end in turn. Rates are from harmonic transition-state theory with quantum modes and no thermal expansion, times Skodje and Truhlar's tunnelling factor for a parabolic barrier. A prefactor is one saddle's rate divided by exp(−barrier/kT), so it includes the zero-point energy, which the barrier leaves out. Every method's rate has r²SCAN's prefactor, in which any other mode within 15 cm⁻¹ of zero counts as 15. The modes are the whole cell's, at the lower cutoff. Structures and charges are r²SCAN's. In, Ga and Zn count as bonded to O within 2.65, 2.35 and 2.5 Å, and to H within 2.45, 2.2 and 2.25. A bond to O is broken or made if it passes that by 0.15 Å on both sides. Coordinates are in Å from the O, the vacant site, the H or the middle of two H.", "film's_making": "The film is modelled by 7 cubic, periodic and stoichiometric cells of 180 atoms, with no surface and no hydrogen of their own. A learned potential cooled each from a melt, at 30 K/ps from 1,900 to 700 K, at no pressure. Most compositions were cooled more slowly, but those like this one then tend to crystallise. 5 more of this film's cells were dropped for beginning to crystallise. r²SCAN relaxed the cells to zero pressure, though a cube keeps a shear stress of about 1 GPa, and aged them: it put a vacancy (neutral, and +2) or a proton at each O, or a hydride beside each metal atom, relaxed, undid that and relaxed again, and kept any form that was over 0.04 eV lower with no O–O or metal–metal bond. A wider search can still find lower ones. A sputtered or ALD film isn't made so, and its structure may differ.", "known_errors": "At 34 sites r²SCAN's search was repeated with twice the effort and another seed. Of their 50 lowest barriers, 37 stayed within 0.05 eV. The rest moved by a median of 24%, and three several-fold, mostly as the defect began in another form. At the full cutoff and with opposite finite differences, 12 hops' r²SCAN prefactors moved by 0.08 of a decade (root mean square; 20%), but the harmonic approximation itself wasn't tested. Converged again in cells eight times as large, in r²SCAN at the lower cutoff, 61 barriers moved by 0.10 eV (root mean square; 12% of their mean), and most where the defect rearranges the film widely. Nine more had saddles whose filled level lay over r²SCAN's conduction edge or within 0.3 eV of it, and at least four of those ionised. Even with their electrons kept at the defect, the nine fell by 25% on average (17% in HSE06 at those structures), and two by over 75%. At the same structures, 31 r²SCAN barriers differed in VASP by 0.05 eV (root mean square; 6%). Against the RPA at the same structures, 36 barriers of defects with H were on average 12% lower in r²SCAN, and 7 to 8% in HSE06 and DD-PBE0, while HISS's scattered by 12%. For 24 of bare vacancies, the root mean square difference was 5% in HSE06 and DD-PBE0, 10% in r²SCAN and 14% in HISS. ", "lab_check": "We found no measured barrier or rate that is known to be this defect's, so these values are unchecked. Models of films' anneals and transistors' drift that were built on like calculations have missed their tests against measurements.", "cell": {"atoms": "In72 O108", "side_Å": 13.45, "film's_density_g/cm³": 6.77}, "site": "cell 6, site 127 (In3), an O that was chosen at random, apart from its cell's others", "charges": [{"charge": "+2", "start": {"vacant_O_site_in_the_perfect_film": {"its_metals_(and_how_many_O_each_has)": "In at 2.05 Å (6 O), In at 2.05 Å (5 O), In at 2.15 Å (6 O)", "Bader_charge_e": -1.27, "electron's_potential_energy_over_the_mean_at_O_eV": 0.67}}, "search": "10 relaxations at neighbouring places, 17 NEBs and 14 saddles", "hops": [{"hop": "the vacancy moves", "saddles_on_the_way": 2, "at_the_highest": "a rearrangement on the way", "film's_change": {"furthest_move": "O by 2.59 Å", "move_over_0.5_Å": "2 O", "bonds_broken": "3 In–O", "bonds_made": "3 In–O"}, "saddle": {"its_unstable_mode_moves_most": "O", "moving_O's_metals": "In at 2.05 Å (5 O), In at 2.09 Å (6 O)", "atoms_within_3.5_Å_of_the_moving_O_xyz": "O 0.00 0.00 0.00; In -1.45 0.75 1.24; In 0.60 -1.81 0.86; O 2.50 -1.10 0.01; O -0.41 -0.48 2.66; In 2.62 0.96 0.35; O -2.92 0.33 -0.26; In -2.22 -1.05 -1.71; O -0.55 -2.12 -2.35; O 2.52 1.80 -1.56", "imaginary_wavenumber_cm⁻¹": 139}, "end": {"metals_about_the_emptied_site": "In4"}, "end_over_the_start_eV": {"r²SCAN": -0.61, "HSE06": -0.51, "DD-PBE0": -0.51, "HISS": -0.42, "HSE06, relaxed": -0.53}, "barrier_eV": {"r²SCAN": 0.58, "HSE06": 0.63, "DD-PBE0": 0.63, "HISS": 0.76, "HSE06, relaxed": 0.61}, "barrier's_range_across_methods": {"eV": 0.18, "percent_of_their_mean": 28}, "zero-point_change_eV": -0.03, "rates": {"100 °C": {"prefactor_THz": 21.0, "log10_of_the_rate_per_second": {"r²SCAN": 5.5, "HSE06": 4.8, "DD-PBE0": 4.8, "HISS": 3.1, "HSE06, relaxed": 5.2}, "range_in_decades": 2.4}, "250 °C": {"prefactor_THz": 19.0, "log10_of_the_rate_per_second": {"r²SCAN": 7.7, "HSE06": 7.2, "DD-PBE0": 7.2, "HISS": 6.0, "HSE06, relaxed": 7.5}, "range_in_decades": 1.7}, "400 °C": {"prefactor_THz": 18.0, "log10_of_the_rate_per_second": {"r²SCAN": 8.9, "HSE06": 8.5, "DD-PBE0": 8.5, "HISS": 7.6, "HSE06, relaxed": 8.7}, "range_in_decades": 1.3}}}, {"hop": "the vacancy moves", "saddles_on_the_way": 1, "film's_change": {"furthest_move": "O by 2.30 Å", "move_over_0.5_Å": "3 O", "bonds_broken": "3 In–O", "bonds_made": "3 In–O"}, "saddle": {"its_unstable_mode_moves_most": "O", "moving_O's_metals": "In at 2.03 Å (5 O), In at 2.16 Å (6 O), In at 2.59 Å (6 O)", "atoms_within_3.5_Å_of_the_moving_O_xyz": "O 0.00 0.00 0.00; In -1.86 0.28 -0.76; In 1.02 -0.74 1.76; In 0.34 -2.39 -0.94; O 2.64 -0.05 0.60; O -1.54 -1.83 -1.56; In 2.51 0.64 -1.49; In 0.15 2.92 -0.61; O 2.00 -1.40 -1.85; O -1.89 2.43 -0.37; O 1.62 -2.66 0.83; O -3.33 -0.17 0.71; O -0.41 -2.25 2.53; O 0.37 0.33 3.39; O 2.18 2.57 -0.74", "imaginary_wavenumber_cm⁻¹": 108}, "end": {"metals_about_the_emptied_site": "In4"}, "end_over_the_start_eV": {"r²SCAN": 0.18, "HSE06": 0.24, "DD-PBE0": 0.24, "HISS": 0.32, "HSE06, relaxed": 0.23}, "barrier_eV": {"r²SCAN": 0.59, "HSE06": 0.67, "DD-PBE0": 0.66, "HISS": 0.76, "HSE06, relaxed": 0.66}, "barrier's_range_across_methods": {"eV": 0.17, "percent_of_their_mean": 26}, "zero-point_change_eV": -0.03, "rates": {"100 °C": {"prefactor_THz": 15.0, "log10_of_the_rate_per_second": {"r²SCAN": 5.2, "HSE06": 4.2, "DD-PBE0": 4.3, "HISS": 2.9, "HSE06, relaxed": 4.2}, "range_in_decades": 2.3}, "250 °C": {"prefactor_THz": 14.0, "log10_of_the_rate_per_second": {"r²SCAN": 7.5, "HSE06": 6.7, "DD-PBE0": 6.8, "HISS": 5.8, "HSE06, relaxed": 6.8}, "range_in_decades": 1.6}, "400 °C": {"prefactor_THz": 14.0, "log10_of_the_rate_per_second": {"r²SCAN": 8.7, "HSE06": 8.2, "DD-PBE0": 8.2, "HISS": 7.5, "HSE06, relaxed": 8.2}, "range_in_decades": 1.3}}}, {"hop": "the vacancy moves", "saddles_on_the_way": 1, "film's_change": {"furthest_move": "O by 2.24 Å", "move_over_0.5_Å": "4 O", "bonds_broken": "2 In–O", "bonds_made": "4 In–O"}, "saddle": {"its_unstable_mode_moves_most": "O", "moving_O's_metals": "In at 1.96 Å (5 O), In at 1.96 Å (4 O)", "atoms_within_3.5_Å_of_the_moving_O_xyz": "O 0.00 0.00 0.00; In -1.15 -1.58 0.16; In 1.09 1.62 0.21; O 0.01 -2.61 1.61; O 0.95 2.39 -1.69; In 2.99 -0.92 -0.54; O 3.06 1.03 0.18; O 0.77 2.46 2.09; O -2.75 -1.67 -1.23", "imaginary_wavenumber_cm⁻¹": 157}, "end": {"metals_about_the_emptied_site": "In4"}, "end_over_the_start_eV": {"r²SCAN": 0.55, "HSE06": 0.49, "DD-PBE0": 0.5, "HISS": 0.41, "HSE06, relaxed": 0.49}, "barrier_eV": {"r²SCAN": 0.88, "HSE06": 0.81, "DD-PBE0": 0.82, "HISS": 0.72, "HSE06, relaxed": 0.81}, "barrier's_range_across_methods": {"eV": 0.17, "percent_of_their_mean": 21}, "zero-point_change_eV": 0.02, "rates": {"100 °C": {"prefactor_THz": 1.5, "log10_of_the_rate_per_second": {"r²SCAN": 0.3, "HSE06": 1.2, "DD-PBE0": 1.1, "HISS": 2.5, "HSE06, relaxed": 1.3}, "range_in_decades": 2.2}, "250 °C": {"prefactor_THz": 1.8, "log10_of_the_rate_per_second": {"r²SCAN": 3.7, "HSE06": 4.4, "DD-PBE0": 4.4, "HISS": 5.3, "HSE06, relaxed": 4.5}, "range_in_decades": 1.6}, "400 °C": {"prefactor_THz": 1.9, "log10_of_the_rate_per_second": {"r²SCAN": 5.7, "HSE06": 6.2, "DD-PBE0": 6.1, "HISS": 6.9, "HSE06, relaxed": 6.2}, "range_in_decades": 1.2}}}]}, {"charge": "0", "start": {"vacant_O_site_in_the_perfect_film": {"its_metals_(and_how_many_O_each_has)": "In at 2.05 Å (6 O), In at 2.05 Å (5 O), In at 2.15 Å (6 O)", "Bader_charge_e": -1.27, "electron's_potential_energy_over_the_mean_at_O_eV": 0.67}, "trapped_electrons": {"of_the_highest_filled_level": "In with 3 O has 22% (and gains 0.66 e), In with 4 O has 15% (and gains 0.46 e)", "closest_of_those_metals": "In–In at 2.88 Å, against 3.28 in the perfect film"}}, "search": "11 relaxations at neighbouring places, 9 NEBs and 9 saddles", "ionising": "It can give electrons to the conduction band. In r²SCAN the lowest such way found has its top 0.24 eV over the start. That is only an upper bound, and has no rate, since the band lies well over its true edge at this k-point.", "hops": "None with a converged saddle and its electrons trapped all the way was found within about 3.5 eV, which doesn't show that there is none."}], "note_on_the_runs": "A run of rough relaxations has up to four, with the time of all and the steps of the longest.", "run_times": ["rough r²SCAN relaxations of a search, in our DFT code, 6 runs (179 atoms): 232 to 559 s each on 8 vCPUs (AMD EPYC).", "rough r²SCAN bands, with their saddles and descents, in our DFT code, 26 runs (179 atoms): 146 to 1,282 s each on 8 vCPUs (AMD EPYC).", "r²SCAN saddle search and single point, in our DFT code, 4 runs (179 atoms): 352 to 863 s each on 8 vCPUs (AMD EPYC).", "single points in HSE06, DD-PBE0, HISS, with the search for lower states, in our DFT code, 6 runs (179 atoms): 36 to 67 s each on one H200.", "HSE06 saddle search and single point, in our DFT code, 3 runs (179 atoms): 36 to 46 s each on one H200.", "r²SCAN relaxation and single point, in our DFT code, 3 runs (179 atoms): 334 to 401 s each on 8 vCPUs (AMD EPYC).", "HSE06 relaxation and single point, in our DFT code, 3 runs (179 atoms): 25 to 26 s each on one H200.", "the whole cell's rough r²SCAN force constants, by finite differences, in our DFT code, 4 runs (179 atoms): 208 to 244 s each on one H200."]}